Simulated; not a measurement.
{"formula": "MgMn4P2", "space_group": "Cmmm", "property": "orbital make-up of the electronic states", "method": {"name": "r²SCAN, with Löwdin's projections of the states", "program": "our DFT code", "known_error": "In our tests on 61 crystals, our DFT code and VASP agreed within 0.05 eV on a centre and 1 point on a share nine times in ten, but another choice of orbitals often changes a share by 10 to 60% of itself, and typically moves a centre by 0.1 eV, or by 0.3 for an early metal's d and 0.7 for a metal's p."}, "notes": ["Our DFT code projects the states on free atoms' orbitals, made orthogonal by Löwdin's method, and our own script averages over energy, so counts and shares are approximate.", "A shell's centre is the mean energy of the middle 80% of its filled states, over all its element's atoms, and its marks are the means around their 10% and 90% points. Its count includes its share of the bonds, so a formally empty shell has one too.", "Energies are from the Fermi level, and states are counted down to −12 eV, or −17 for P 3p. A shell may have gaps between its marks, so its centre is a mean and needn't be a level. Weight in a distant band can pull a mark far out, and the centre too.", "Densities of states are of both spins, and are converged to about 5%, except beside narrow peaks and in dips. Those at the Fermi level are averaged over about 0.1 eV, so beside a steep edge they take in its tail.", "The rest of the states lies in shells that aren't named, such as most elements' outer s, or in no orbital, as between the atoms. Most metals' empty p shells aren't projected on, so their neighbours' counts and shares take in part of that weight.", "The remaining notes are on the crystal's structure and ground state.", "r²SCAN can give a metal moments that are too large, or that the real one lacks, and can choose the wrong order.", "r²SCAN's large moments on Mn made several metals' volumes over 5% too large in our tests."], "values": {"filled_shells": {"Mn 3d": {"electrons_per_atom": 5.7, "centre_eV": -2.93, "lower_mark_eV": -4.6, "upper_mark_eV": -0.8}, "P 3p": {"electrons_per_atom": 4.1, "centre_eV": -4.78, "lower_mark_eV": -7.6, "upper_mark_eV": -1.4}}, "states_at_the_fermi_level_per_eV_per_atom": 0.28, "mean_states_per_eV_per_atom_in_ranges_from_the_fermi_level": {"−1.5 to 0 eV": 0.57, "−0.3 to 0 eV": 0.59, "0 to 0.3 eV": 0.19, "0 to 1.5 eV": 0.64}, "shares_at_the_fermi_level_percent": {"Mn 3d": 76, "P 3p": 5, "the rest": 20}, "states_at_the_fermi_level_per_eV_per_atom_of_its_element": {"Mn 3d": 0.38, "P 3p": 0.047}}, "structure": {"cell": {"a": 4.024, "b": 12.859, "c": 4.029}, "sites": [["Mg", "2a", 0, 0, 0], ["Mn", "4i", 0, 0.3162, 0], ["Mn", "4j", 0, 0.1829, 0.5], ["P", "4j", 0, 0.4128, 0.5]], "relaxed_in": "r²SCAN", "starting_structure": "a guess, made by putting other elements into a known structure and scaling its cell"}, "ground_state": {"method": "r²SCAN", "program": "our DFT code", "energy_above_hull_meV_per_atom": 175, "magnetic_order": "antiferromagnetic"}, "notes_on_the_results": {"notes": ["Within 1.5 eV of the Fermi level the density of states, per eV and atom and averaged over about 0.1 eV, is highest (1.29) at the upper end of that range. Within 1.5 eV of the Fermi level it is lowest (0.16) at +0.20 eV."]}, "run_times": {"this_property": ["Our DFT code, r²SCAN single point with density of states (7 atoms, 9×9×9 k-mesh, 4,624-point k-mesh for the density of states, spin-polarised): 86 s on 16 vCPUs (AMD EPYC)."]}}